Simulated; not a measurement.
{"material": "P-3m1 BaMg₂P₂(0001) on I4₁/amd GdVO₄(100)", "family": "junctions of semiconductors and insulators", "design": {"substrate": "GdVO4", "film": "BaMg2P2", "fit": 1}, "method": "One abrupt interface between two stoichiometric slabs in vacuum, at 0 K, with the film strained to the substrate. Indices are on the axes of each space group's standard setting. Each crystal was relaxed beforehand in r²SCAN+rVV10 in VASP. The learned potential PET-MAD ranked its faces and endings, and with D3 chose the arrangement, and but for magnetic metals and some other magnets set the film's thinning and inner displacements and each slab's far face, which DFT holds as they are. r²SCAN+rVV10 in our DFT code (PAW, 480 eV, dipole correction) relaxed up to 6 Å on each side of the interface, and the same atoms of each slab alone, for up to three pairs of endings. The values are those of the pair with the highest work of separation less the cost of its two cuts, which is the potential's less what the bare slabs gain in DFT. Band edges are those of the unstrained bulk crystals in HSE06, plus any spin–orbit shift from r²SCAN in VASP, lined up by the atoms' potentials in each slab's middle, and followed to the interface along any field there.", "check_against_measurements": {"summary": "The valence offsets were compared with published measurements on 103 pairs, whatever face was measured, and the conduction offsets on 40, many of them derived from measured gaps. They were 0.91 and 0.93 eV off (root mean square). Half of the valence offsets were within 0.38 eV, but 19 missed by over 1 eV, and the worst by 3.9 eV. Sorted afterwards, those with a face that is said to be made neutral by a partly filled plane, or with a warning of a field, did no better than predicting no change, and those with a gap of over 6 eV were about 1.2 eV off. The work and the dipole are unchecked. About a fifth of the library was added after this comparison: most of its magnets, ordered alloys and semimetals, every crystal of over 24 atoms, and those with Pr, Nd or a noble gas.", "properties": {"valence offset": {"bar": "missed, with a mean error in a change of 0.92 eV, against a bar of 0.35 and 1.76 for predicting no change", "least_change_taken_as_resolved": "0.95 eV"}, "conduction offset": {"bar": "missed, with a mean error in a change of 0.70 eV, against a bar of 0.35 and 1.42 for predicting no change", "least_change_taken_as_resolved": "0.95 eV"}}}, "known_limit": "Where our DFT code holds a lanthanide's 4f shell in the core, it uses pslibrary's PAW files with an added f projector. That projector was set by agreement with VASP, so a repeat in VASP isn't wholly independent.", "warnings": ["The 4f electrons of Gd are held in the core, as for a trivalent atom, by pslibrary's PAW files with an added f projector that was set by agreement with VASP.", "Nothing tests how far the two crystals would react in time, or whether this interface could be grown. Other faces, endings or oxygen contents can give very different values."], "caution": "Some of these results are doubtful; see the notes after them.", "substrate": {"formula": "GdVO4", "space_group": "I4_1/amd", "lattice_lengths_A": [7.159, 7.159, 6.317], "face": "(100)", "cells_in_the_ending": 1, "outer_planes_before_relaxing": "O₂, Gd₂V₂O₄ at 1.3 Å, O₂ at 2.6 Å", "on_the_relaxed_bare_face": "each element's outermost atom lies at a depth of 0.0 Å for O, 1.2 Å for V and 1.3 Å for Gd", "hse06_gap_eV": 4.46, "r2scan_rvv10_gap_without_spin_orbit_coupling_eV": 3.31, "spin_orbit_coupling_included": true, "bare_ionisation_energy_eV": 8.59, "bare_electron_affinity_eV": 4.13}, "film": {"formula": "BaMg2P2", "space_group": "P-3m1", "lattice_lengths_A": [4.35, 4.35, 7.578], "face": "(0001)", "cells_in_the_ending": 1, "outer_planes_before_relaxing": "Mg, P at 0.8 Å, Ba at 2.9 Å", "on_the_relaxed_bare_face": "each element's outermost atom lies at a depth of 0.0 Å for Mg, 0.6 Å for P and 2.8 Å for Ba", "note": "The lattice lengths are the unstrained crystal's, and the bare levels the strained film's.", "hse06_gap_eV": 1.76, "r2scan_rvv10_gap_without_spin_orbit_coupling_eV": 1.44, "spin_orbit_coupling_included": true, "bare_ionisation_energy_eV": 3.99, "bare_electron_affinity_eV": 2.24}, "fit": "6 cells of BaMg₂P₂(0001) on 2 of GdVO₄(100), with [1-100] along [010], in 90.4 Å² and 234 atoms; the film is strained by −3.2% and −5.0% in the plane and +2.2% along its normal", "values": {"valence_offset_eV": 3.81, "conduction_offset_eV": 1.1, "work_of_separation_J_per_m2": 0.83, "shortest_distance_across_A": 2.04, "interface_dipole_eV": -0.79, "alignment": "staggered (type II), with the lower conduction edge in GdVO₄ and the higher valence edge in BaMg₂P₂"}, "standard_errors": {"valence_offset_eV": 0.2, "conduction_offset_eV": 0.2, "interface_dipole_eV": 0.2}, "definitions": {"valence_offset_eV": "The film's valence edge less the substrate's.", "conduction_offset_eV": "The film's conduction edge less the substrate's.", "work_of_separation_J_per_m2": "The energy to part the interface into two relaxed slabs, with the film still strained.", "shortest_distance_across_A": "The shortest distance between an atom of the substrate and one of the film.", "interface_dipole_eV": "How far joining raises the film's levels against the substrate's, from where a common vacuum level puts them.", "standard_errors": "Rough allowances for tied endings, a field in a slab, charge in r²SCAN's bands or a semimetal's gap on the k-mesh. They aren't statistical, and leave out the method's own error."}, "search": ["the learned potential PET-MAD, with D3's dispersion, relaxed 32 placings, and has a work of separation of 0.95 J/m² for this one", "GdVO₄ ends, before relaxing and in one cell of its face, in O₂, Gd₂V₂O₄ at 1.3 Å, O₂ at 2.6 Å", "BaMg₂P₂ ends, before relaxing and in one cell of its face, in Mg, P at 0.8 Å, Ba at 2.9 Å", "the potential has no spin, and was given Y in place of Gd"], "other_endings": [], "bonding": "shortest distance across 2.04 Å (Mg–O, the film's atom first); contacts within 1.17 times their covalent radii and 0.7 Å of both atoms' shortest: Mg–O 8.8 per nm² at 2.04–2.25 Å, P–Gd 2.2 per nm² at 3.20 Å", "structure": {"cell_A": [[0.0, 7.159, 0.0], [-12.633, 0.0, 0.0], [0.0, 0.0, 57.6]], "symbols": "O O Gd Gd V V O O O O O O O O Gd Gd V V O O O O O O O O Gd Gd V V O O O O O O O O Gd Gd V V O O O O O O O O Gd Gd V V O O O O O O O O Gd Gd V V O O O O O O O O Gd Gd V V O O O O O O O O Gd Gd V V O O O O O O O O Gd Gd V V O O O O O O O O Gd Gd V V O O O O O O O O Gd Gd V V O O O O O O O O Gd Gd V V O O O O O O Mg P Ba P Mg Mg P Ba P Mg Mg P Ba P Mg Mg P Ba P Mg Mg P Ba P Mg Mg P Ba P Mg Mg P Ba P Mg Mg P Ba P Mg Mg P Ba P Mg Mg P Ba P Mg Mg P Ba P Mg Mg P Ba P Mg Mg P Ba P Mg Mg P Ba P Mg Mg P Ba P Mg Mg P Ba P Mg Mg P Ba P Mg Mg P Ba P Mg", "substrate_atoms": 144, "positions_from_the_learned_potential_A": [[-1.16, 3.58, 7.29], [-0.42, 0.0, 7.29], [-4.79, 7.16, 8.61], [-3.11, 3.58, 8.61], [-6.31, 3.58, 8.48], [-1.58, 7.16, 8.48], [-5.17, 2.27, 8.43], [-2.72, 1.3, 8.43], [-5.17, 4.88, 8.42], [-2.71, 5.85, 8.42], [-0.5, 7.15, 9.85], [-1.07, 3.58, 9.85], [-4.26, 7.15, 10.78], [-3.63, 3.58, 10.78], [-1.57, 3.58, 12.07], [-6.32, 7.16, 12.07], [-3.15, 7.16, 12.08], [-4.74, 3.58, 12.08], [-2.06, 5.84, 12.1], [-5.83, 4.89, 12.09], [-2.06, 1.31, 12.09], [-5.83, 2.26, 12.09], [-3.65, 3.58, 13.38], [-4.25, 7.16, 13.38], [-1.09, 3.58, 14.33], [-0.49, 0.0, 14.33], [-4.74, 0.0, 15.64], [-3.16, 3.58, 15.64], [-6.32, 3.58, 15.64], [-1.58, 0.0, 15.64], [-5.22, 2.26, 15.64], [-2.67, 1.32, 15.64], [-5.22, 4.9, 15.64], [-2.67, 5.84, 15.64], [-0.49, 0.0, 16.96], [-1.09, 3.58, 16.96], [-4.25, 0.0, 17.91], [-3.65, 3.58, 17.91], [-1.58, 3.58, 19.22], [-6.32, 0.0, 19.22], [-3.16, 0.0, 19.22], [-4.74, 3.58, 19.22], [-2.07, 5.84, 19.22], [-5.83, 4.9, 19.22], [-2.07, 1.32, 19.22], [-5.83, 2.26, 19.22], [-3.65, 3.58, 20.54], [-4.25, 7.16, 20.54], [-1.09, 3.58, 21.49], [-0.49, 0.0, 21.49], [-4.74, 0.01, 22.73], [-3.17, 3.57, 22.71], [-6.32, 3.61, 22.8], [-1.58, 7.13, 22.78], [-5.22, 2.29, 22.85], [-2.68, 1.29, 22.83], [-5.24, 4.92, 22.75], [-2.66, 5.82, 22.76], [-0.44, 7.06, 24.08], [-1.14, 3.48, 24.08], [-4.22, 6.93, 25.02], [-3.7, 3.83, 24.99], [-1.62, 3.48, 26.22], [-6.23, 0.14, 26.31], [-3.11, 7.12, 26.3], [-4.75, 3.63, 26.31], [-2.07, 5.74, 26.8], [-5.74, 5.01, 26.87], [-1.95, 1.19, 26.02], [-5.96, 2.42, 26.16], [-3.59, 3.17, 27.44], [-4.2, 0.43, 27.46], [-7.47, 3.58, 7.29], [-6.73, 0.0, 7.29], [-11.1, 7.16, 8.61], [-9.42, 3.58, 8.61], [-12.63, 3.58, 8.48], [-7.89, 7.16, 8.48], [-11.49, 2.27, 8.43], [-9.03, 1.3, 8.43], [-11.49, 4.88, 8.42], [-9.03, 5.85, 8.42], [-6.82, 7.15, 9.85], [-7.39, 3.58, 9.85], [-10.58, 7.15, 10.78], [-9.94, 3.58, 10.78], [-7.89, 3.58, 12.07], [-0.0, 7.16, 12.07], [-9.47, 7.16, 12.08], [-11.06, 3.58, 12.08], [-8.38, 5.84, 12.1], [-12.15, 4.89, 12.09], [-8.38, 1.31, 12.09], [-12.14, 2.26, 12.09], [-9.96, 3.58, 13.38], [-10.57, 7.16, 13.38], [-7.41, 3.58, 14.33], [-6.8, 0.0, 14.33], [-11.05, 0.0, 15.64], [-9.48, 3.58, 15.64], [0.0, 3.58, 15.64], [-7.9, 0.0, 15.64], [-11.54, 2.26, 15.64], [-8.99, 1.32, 15.64], [-11.54, 4.9, 15.64], [-8.99, 5.84, 15.64], [-6.8, 0.0, 16.96], [-7.41, 3.58, 16.96], [-10.57, 0.0, 17.91], [-9.96, 3.58, 17.91], [-7.9, 3.58, 19.22], [0.0, 0.0, 19.22], [-9.48, 0.0, 19.22], [-11.05, 3.58, 19.22], [-8.38, 5.84, 19.22], [-12.15, 4.9, 19.22], [-8.38, 1.32, 19.22], [-12.15, 2.26, 19.22], [-9.96, 3.58, 20.54], [-10.57, 7.16, 20.54], [-7.41, 3.58, 21.49], [-6.8, 0.0, 21.49], [-11.04, 7.15, 22.72], [-9.47, 3.59, 22.73], [-12.63, 3.56, 22.78], [-7.89, 0.03, 22.8], [-11.55, 2.24, 22.76], [-8.97, 1.34, 22.76], [-11.53, 4.87, 22.83], [-8.99, 5.87, 22.85], [-6.78, 0.11, 24.13], [-7.43, 3.69, 24.13], [-10.52, 0.25, 24.99], [-10.0, 3.35, 25.02], [-7.99, 3.72, 26.31], [-12.59, 7.06, 26.22], [-9.46, 0.05, 26.31], [-11.11, 3.54, 26.3], [-8.26, 6.0, 26.17], [-12.26, 4.77, 26.03], [-8.48, 1.44, 26.87], [-12.14, 2.16, 26.8], [-10.01, 4.01, 27.46], [-10.63, 6.75, 27.44], [-1.85, 0.73, 50.31], [-12.37, 1.9, 49.66], [-12.37, 6.67, 47.45], [-1.84, 0.7, 45.31], [-12.37, 1.88, 44.52], [-1.84, 0.71, 42.66], [-12.37, 1.89, 41.87], [-12.37, 6.66, 39.71], [-1.84, 0.7, 37.56], [-12.37, 1.88, 36.77], [-1.84, 0.71, 34.91], [-12.37, 1.89, 34.12], [-12.43, 6.63, 31.92], [-1.73, 0.75, 29.67], [-12.21, 1.93, 29.03], [-6.06, 0.73, 50.31], [-3.95, 1.9, 49.66], [-3.95, 6.67, 47.45], [-6.05, 0.7, 45.31], [-3.95, 1.88, 44.52], [-6.05, 0.71, 42.66], [-3.95, 1.89, 41.87], [-3.95, 6.66, 39.71], [-6.05, 0.7, 37.56], [-3.95, 1.88, 36.77], [-6.05, 0.71, 34.91], [-3.95, 1.89, 34.12], [-3.95, 6.73, 31.93], [-6.12, 0.61, 29.63], [-3.92, 1.87, 29.0], [-3.95, 4.3, 50.31], [-1.85, 5.48, 49.66], [-1.84, 3.09, 47.45], [-3.95, 4.28, 45.31], [-1.84, 5.46, 44.52], [-3.95, 4.29, 42.66], [-1.84, 5.47, 41.87], [-1.84, 3.08, 39.71], [-3.95, 4.28, 37.56], [-1.84, 5.46, 36.77], [-3.95, 4.29, 34.91], [-1.84, 5.47, 34.12], [-1.78, 3.05, 31.92], [-3.94, 4.26, 30.16], [-2.0, 5.51, 29.03], [-10.27, 0.73, 50.31], [-8.16, 1.9, 49.66], [-8.16, 6.67, 47.45], [-10.26, 0.7, 45.31], [-8.16, 1.88, 44.52], [-10.26, 0.71, 42.66], [-8.16, 1.89, 41.87], [-8.16, 6.66, 39.71], [-10.26, 0.7, 37.56], [-8.16, 1.88, 36.77], [-10.26, 0.71, 34.91], [-8.16, 1.89, 34.12], [-8.12, 6.57, 31.91], [-10.27, 0.68, 30.16], [-8.29, 1.71, 29.02], [-8.16, 4.3, 50.31], [-6.06, 5.48, 49.66], [-6.05, 3.09, 47.45], [-8.16, 4.28, 45.31], [-6.05, 5.46, 44.52], [-8.16, 4.29, 42.66], [-6.05, 5.47, 41.87], [-6.05, 3.08, 39.71], [-8.16, 4.28, 37.56], [-6.05, 5.46, 36.77], [-8.16, 4.29, 34.91], [-6.05, 5.47, 34.12], [-6.09, 2.99, 31.91], [-8.09, 4.18, 29.62], [-5.92, 5.3, 29.02], [-12.38, 4.3, 50.31], [-10.27, 5.48, 49.66], [-10.26, 3.09, 47.45], [-12.37, 4.28, 45.31], [-10.26, 5.46, 44.52], [-12.37, 4.29, 42.66], [-10.26, 5.47, 41.87], [-10.26, 3.08, 39.71], [-12.37, 4.28, 37.56], [-10.26, 5.46, 36.77], [-12.37, 4.29, 34.91], [-10.26, 5.47, 34.12], [-10.26, 3.15, 31.93], [-12.48, 4.33, 29.68], [-10.29, 5.45, 29.0]], "relaxed_positions_A": [[-1.16, 3.58, 7.29], [-0.42, 0.0, 7.29], [-4.79, 7.16, 8.61], [-3.11, 3.58, 8.61], [-6.31, 3.58, 8.48], [-1.58, 7.16, 8.48], [-5.17, 2.27, 8.43], [-2.72, 1.3, 8.43], [-5.17, 4.88, 8.42], [-2.71, 5.85, 8.42], [-0.5, 7.15, 9.85], [-1.07, 3.58, 9.85], [-4.26, 7.15, 10.78], [-3.63, 3.58, 10.78], [-1.57, 3.58, 12.07], [-6.32, 7.16, 12.07], [-3.15, 7.16, 12.08], [-4.74, 3.58, 12.08], [-2.06, 5.84, 12.1], [-5.83, 4.89, 12.09], [-2.06, 1.31, 12.09], [-5.83, 2.26, 12.09], [-3.65, 3.58, 13.38], [-4.25, 7.16, 13.38], [-1.09, 3.58, 14.33], [-0.49, 0.0, 14.33], [-4.74, 0.0, 15.64], [-3.16, 3.58, 15.64], [-6.32, 3.58, 15.64], [-1.58, 0.0, 15.64], [-5.22, 2.26, 15.64], [-2.67, 1.32, 15.64], [-5.22, 4.9, 15.64], [-2.67, 5.84, 15.64], [-0.49, 0.0, 16.96], [-1.09, 3.58, 16.96], [-4.25, 0.0, 17.91], [-3.65, 3.58, 17.91], [-1.58, 3.58, 19.22], [-6.32, 0.0, 19.22], [-3.16, 0.0, 19.22], [-4.74, 3.58, 19.22], [-2.07, 5.84, 19.22], [-5.83, 4.9, 19.22], [-2.07, 1.32, 19.22], [-5.83, 2.26, 19.22], [-3.65, 3.58, 20.54], [-4.25, 7.16, 20.54], [-1.09, 3.58, 21.49], [-0.49, 0.0, 21.49], [-4.74, 0.01, 22.79], [-3.17, 3.57, 22.78], [-6.33, 3.61, 22.81], [-1.57, 7.13, 22.8], [-5.23, 2.29, 22.85], [-2.67, 1.29, 22.84], [-5.24, 4.91, 22.76], [-2.66, 5.83, 22.76], [-0.45, 7.05, 24.1], [-1.13, 3.47, 24.1], [-4.26, 6.9, 25.05], [-3.67, 3.84, 25.03], [-1.6, 3.45, 26.32], [-6.25, 0.15, 26.44], [-3.11, 7.1, 26.31], [-4.75, 3.63, 26.34], [-2.07, 5.74, 26.82], [-5.74, 4.99, 26.92], [-1.97, 1.18, 26.01], [-5.95, 2.41, 26.18], [-3.61, 3.16, 27.5], [-4.16, 0.4, 27.51], [-7.47, 3.58, 7.29], [-6.73, 0.0, 7.29], [-11.1, 7.16, 8.61], [-9.42, 3.58, 8.61], [-12.63, 3.58, 8.48], [-7.89, 7.16, 8.48], [-11.49, 2.27, 8.43], [-9.03, 1.3, 8.43], [-11.49, 4.88, 8.42], [-9.03, 5.85, 8.42], [-6.82, 7.15, 9.85], [-7.39, 3.58, 9.85], [-10.58, 7.15, 10.78], [-9.94, 3.58, 10.78], [-7.89, 3.58, 12.07], [-0.0, 7.16, 12.07], [-9.47, 7.16, 12.08], [-11.06, 3.58, 12.08], [-8.38, 5.84, 12.1], [-12.15, 4.89, 12.09], [-8.38, 1.31, 12.09], [-12.14, 2.26, 12.09], [-9.96, 3.58, 13.38], [-10.57, 7.16, 13.38], [-7.41, 3.58, 14.33], [-6.8, 0.0, 14.33], [-11.05, 0.0, 15.64], [-9.48, 3.58, 15.64], [0.0, 3.58, 15.64], [-7.9, 0.0, 15.64], [-11.54, 2.26, 15.64], [-8.99, 1.32, 15.64], [-11.54, 4.9, 15.64], [-8.99, 5.84, 15.64], [-6.8, 0.0, 16.96], [-7.41, 3.58, 16.96], [-10.57, 0.0, 17.91], [-9.96, 3.58, 17.91], [-7.9, 3.58, 19.22], [0.0, 0.0, 19.22], [-9.48, 0.0, 19.22], [-11.05, 3.58, 19.22], [-8.38, 5.84, 19.22], [-12.15, 4.9, 19.22], [-8.38, 1.32, 19.22], [-12.15, 2.26, 19.22], [-9.96, 3.58, 20.54], [-10.57, 7.16, 20.54], [-7.41, 3.58, 21.49], [-6.8, 0.0, 21.49], [-11.04, 7.15, 22.78], [-9.47, 3.59, 22.79], [-12.64, 3.55, 22.8], [-7.88, 0.03, 22.81], [-11.56, 2.25, 22.76], [-8.97, 1.34, 22.76], [-11.54, 4.87, 22.84], [-8.98, 5.87, 22.85], [-6.8, 0.12, 24.14], [-7.41, 3.7, 24.14], [-10.55, 0.26, 25.03], [-9.95, 3.32, 25.05], [-7.97, 3.73, 26.44], [-12.61, 7.03, 26.32], [-9.46, 0.05, 26.34], [-11.1, 3.52, 26.31], [-8.26, 5.99, 26.18], [-12.24, 4.76, 26.01], [-8.47, 1.42, 26.92], [-12.14, 2.16, 26.82], [-10.05, 3.98, 27.51], [-10.6, 6.74, 27.5], [-1.85, 0.74, 50.36], [-12.37, 1.91, 49.72], [-12.37, 6.68, 47.5], [-1.84, 0.71, 45.36], [-12.37, 1.89, 44.57], [-1.84, 0.72, 42.71], [-12.37, 1.9, 41.92], [-12.37, 6.67, 39.77], [-1.84, 0.71, 37.61], [-12.37, 1.89, 36.83], [-1.84, 0.72, 34.96], [-12.37, 1.9, 34.17], [-12.43, 6.64, 32.0], [-1.7, 0.78, 29.68], [-12.18, 1.97, 29.07], [-6.06, 0.74, 50.36], [-3.95, 1.91, 49.72], [-3.95, 6.68, 47.5], [-6.05, 0.71, 45.36], [-3.95, 1.89, 44.57], [-6.05, 0.72, 42.71], [-3.95, 1.9, 41.92], [-3.95, 6.67, 39.77], [-6.05, 0.71, 37.61], [-3.95, 1.89, 36.83], [-6.05, 0.72, 34.96], [-3.95, 1.9, 34.17], [-3.94, 6.73, 32.01], [-6.14, 0.6, 29.61], [-3.92, 1.86, 29.04], [-3.95, 4.32, 50.36], [-1.85, 5.49, 49.72], [-1.84, 3.1, 47.5], [-3.95, 4.29, 45.36], [-1.84, 5.47, 44.57], [-3.95, 4.3, 42.71], [-1.84, 5.48, 41.92], [-1.84, 3.09, 39.77], [-3.95, 4.29, 37.61], [-1.84, 5.47, 36.83], [-3.95, 4.3, 34.96], [-1.84, 5.48, 34.17], [-1.78, 3.06, 32.0], [-3.93, 4.27, 30.2], [-2.03, 5.55, 29.07], [-10.27, 0.74, 50.36], [-8.16, 1.91, 49.72], [-8.16, 6.68, 47.5], [-10.26, 0.71, 45.36], [-8.16, 1.89, 44.57], [-10.26, 0.72, 42.71], [-8.16, 1.9, 41.92], [-8.16, 6.67, 39.77], [-10.26, 0.71, 37.61], [-8.16, 1.89, 36.83], [-10.26, 0.72, 34.96], [-8.16, 1.9, 34.17], [-8.13, 6.58, 31.99], [-10.28, 0.69, 30.2], [-8.33, 1.7, 29.07], [-8.16, 4.32, 50.36], [-6.06, 5.49, 49.72], [-6.05, 3.1, 47.5], [-8.16, 4.29, 45.36], [-6.05, 5.47, 44.57], [-8.16, 4.3, 42.71], [-6.05, 5.48, 41.92], [-6.05, 3.09, 39.77], [-8.16, 4.29, 37.61], [-6.05, 5.47, 36.83], [-8.16, 4.3, 34.96], [-6.05, 5.48, 34.17], [-6.09, 3.0, 31.99], [-8.07, 4.18, 29.61], [-5.89, 5.28, 29.07], [-12.38, 4.32, 50.36], [-10.27, 5.49, 49.72], [-10.26, 3.1, 47.5], [-12.37, 4.29, 45.36], [-10.26, 5.47, 44.57], [-12.37, 4.3, 42.71], [-10.26, 5.48, 41.92], [-10.26, 3.09, 39.77], [-12.37, 4.29, 37.61], [-10.26, 5.47, 36.83], [-12.37, 4.3, 34.96], [-10.26, 5.48, 34.17], [-10.28, 3.15, 32.01], [-12.51, 4.36, 29.68], [-10.29, 5.44, 29.04]], "largest_force_eV_per_A": 0.022}, "notes_on_the_results": {"warnings": ["In r²SCAN's narrower gaps the two crystals' bands overlap, so charge that passes between them may make the offsets too small."]}, "run_times": ["structure search with the learned potential PET-MAD and D3 (234 atoms): 439 s on 16 vCPUs (AMD EPYC).", "r²SCAN+rVV10 potentials and edges of a bulk crystal in our DFT code (12 atoms): 6 s on 16 vCPUs (AMD EPYC).", "HSE06 band edges of a bulk crystal in our DFT code (12 atoms): 31 s on 16 vCPUs (AMD EPYC).", "r²SCAN+rVV10 potentials and edges of a bulk crystal in our DFT code (5 atoms): 4 s on 16 vCPUs (AMD EPYC).", "HSE06 band edges of a bulk crystal in our DFT code (5 atoms): 8 s on 16 vCPUs (AMD EPYC).", "r²SCAN+rVV10 relaxation of a slab in our DFT code, 2 runs (144 to 234 atoms): 1,222 to 9,555 s each on 16 vCPUs (Intel Xeon).", "r²SCAN+rVV10 single point of a slab in our DFT code (234 atoms): 3,741 s on 60 vCPUs (Intel Xeon).", "r²SCAN+rVV10 single point of a slab in our DFT code (144 atoms): 714 s on 16 vCPUs (Intel Xeon).", "r²SCAN+rVV10 relaxation of a slab in our DFT code (90 atoms): 73 s on 16 vCPUs (Intel Xeon).", "r²SCAN+rVV10 single point of a slab in our DFT code (90 atoms): 90 s on 16 vCPUs (Intel Xeon)."]}